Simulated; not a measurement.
{"step": "H2O* + I* → HI* + OH*", "face": "η₂-CuAl(001)", "method": "r²SCAN+rVV10 single points in two plane-wave PAW programs, our DFT code and VASP 6.6.1 (at 600 eV, mostly on its GW or hard potentials, with real-space projectors and from a rough start in RPBE), on a saddle and the minima on its two sides, as rev-vdW-DF2 made them from a learned potential's path. They share the slab of 115 atoms, the k-mesh and the smearing. Both values are without spin, so that they can be compared. rev-vdW-DF2 found no moment at the saddle, though r²SCAN may have a lower, magnetic state. The minima needn't be the lowest states of the reactants and products, and a star marks what is adsorbed. This tests the programs, and says nothing of the functional's own error.", "bonded": {"before": "O to 1 Al; I to 1 Al", "top": "O to 1 Al", "after": "O to 1 Al"}, "top_above_the_minimum_before_it_eV": {"our DFT code": 1.435, "VASP": 1.426, "difference": "0.009 eV, 0.6% of their mean size"}, "top_above_the_minimum_after_it_eV": {"our DFT code": 0.029, "VASP": 0.024, "difference": "0.005 eV, of values near zero"}, "run_times": ["r²SCAN+rVV10 single point on a slab in our DFT code, with a search for lower electronic states, 3 runs (119 atoms): 246 to 747 s each on 16 vCPUs (AMD EPYC, Intel Xeon)."]}